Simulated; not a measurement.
{"formula": "Hf5Sn3Ge", "space_group": "P6_3/mcm", "property": "plasma frequency and Fermi velocity", "method": {"name": "r²SCAN", "program": "The DFT code and BoltzTraP2 26.3.1", "known_error": "In our tests on 28 metals, its plasma frequencies missed the measured ones by 13% in the median and were mostly too high, most of all in the magnets Fe and FeSn, at 1.7 and 2.6 times the measured."}, "notes": ["BoltzTraP2 interpolated the bands from 2093 irreducible k-points. The sums over the Fermi surface are at 300 K, without spin–orbit coupling. The plasma frequency is Drude's, unscreened. All electrons are taken to have one mean free path λ, which isn't calculated. Correlations that make electrons heavier are left out."], "values": {"plasma_frequency_eV": 3.05, "rms_fermi_velocity_1e5_m_per_s": 4.27, "resistivity_times_mean_free_path_1e-16_ohm_m2": 23.9, "lowest_plasma_frequency_eV": 2.49, "highest_plasma_frequency_eV": 3.94, "resistivity_times_mean_free_path_along_best_axis_1e-16_ohm_m2": 15.8, "resistivity_times_mean_free_path_along_worst_axis_1e-16_ohm_m2": 32.0}, "structure": {"cell": {"a": 8.602, "c": 5.813}, "sites": [["Hf", "4d", "1/3", "2/3", 0], ["Hf", "6g", 0.264, 0, 0.25], ["Sn", "6g", 0.6063, 0, 0.25], ["Ge", "2b", 0, 0, 0]], "relaxed_in": "r²SCAN", "starting_structure": "a guess, made by putting other elements into another crystal's structure, and relaxing or resizing it with learned potentials"}, "ground_state": {"method": "r²SCAN", "program": "dft", "energy_above_hull_meV_per_atom": 0, "magnetic_order": "none"}, "notes_on_the_results": {"notes": ["The plasma frequency is 2.49 eV in the ab plane and 3.94 along c, with a root mean square of 3.05. On their own k-mesh, these sums have 0.40 states per eV and atom at the Fermi level.", "The resistivity times λ is 32.0 × 10⁻¹⁶ Ω m² in the ab plane and 15.8 along c, with a harmonic mean of 23.9."]}, "run_times": {"this_property": ["r²SCAN single point with band energies, 12 runs (18 atoms, 175 k-points): from 7 s (bands at 35 k-points) to 5.0 min (bands at 1,047 k-points) on 16 vCPUs, summing to 24 min.", "BoltzTraP2, band interpolation and Boltzmann transport, 6 runs (18 atoms, 9 bands): from 3 s (35 irreducible k-points) to 37 s (2,093 irreducible k-points) on 4 vCPUs (AMD EPYC), summing to 58 s.", "Together these used 6.3 vCPU-hours."]}}